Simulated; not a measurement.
{"series": "Wet etching of Ge(OH)₃–OGe(OH)₃ by water", "what_changes": "the number of explicit waters", "about": "These values are gathered from the members' own records, and the series may have further members that aren't given here. A pair of members is compared in the methods that have both. The methods disagree on it if two put it in opposite orders, each by more than any stated margin, and it's otherwise too close to tell if one is within that margin. Signs are counted likewise. A percentage is null where the mean size is within the margin. Agreement between methods doesn't show that they're right.", "quantities": [{"quantity": "the free-energy barrier at 25 °C, in kJ/mol, as the largest rise from the separate reactants, their complex or an intermediate", "methods_and_checks": ["Each cluster is a free molecule, whose name gives the bond that breaks after a dash, or as atoms 1 and 2 of its SMILES, and one step's rate isn't a film's etch rate. The functionals' values are def2-TZVPD single points by PySCF 2.15.1, in SMD water unless another continuum is named, on B3LYP-D4's structures, which a learned potential proposed, and with B3LYP-D4's vibrations. Any CCSD(T) is Psi4 1.11's DLPNO, with MP2's correction to the basis limit and ωB97M-V's solvation. The separate reactants are the cluster alone, and the etchant with its waters, each at 1 mol/L but for water, which is pure. Every method's barrier is along the path whose top is the lowest found by ωB97M-V, though it may start from a minimum beside that path, and every method's highest free energy is on that same path, which needn't be the lowest by the other methods. These calculations missed their check against measurements. ωB97M-V's barriers are 13 kJ/mol (17%) off on average for molecules in water, and order 49 of 53 clearly different pairs rightly, but its differences are about as far off as the measured ones are large. Against films' etch rates it's 27 kJ/mol (30%) off for Si, Ge and their compounds, and 44 (54%) too low for metals' oxides. It orders only 24 of 35 clear pairs of films rightly, and wrongly makes nitride faster than silica in dilute HF, and Ge slower than Si in H₂O₂."], "members": [{"member": "no further water molecules", "note": "Direct.", "ωB97M-V": 104.6, "PBE0-D3(BJ)": 100.2, "r²SCAN-D4": 91.4, "LC-ωPBE-D3(BJ)": 108.0, "ωB97M-V in C-PCM": 102.4}, {"member": "1 further water molecule", "note": "Associative.", "ωB97M-V": 71.4, "PBE0-D3(BJ)": 68.4, "r²SCAN-D4": 54.6, "LC-ωPBE-D3(BJ)": 73.5, "ωB97M-V in C-PCM": 69.8}, {"member": "2 further water molecules", "note": "Associative.", "ωB97M-V": 59.5, "PBE0-D3(BJ)": 54.5, "r²SCAN-D4": 44.4, "LC-ωPBE-D3(BJ)": 63.3, "ωB97M-V in C-PCM": 67.0}, {"member": "3 further water molecules", "note": "Associative.", "ωB97M-V": 49.2, "PBE0-D3(BJ)": 49.1, "r²SCAN-D4": 38.4, "LC-ωPBE-D3(BJ)": 52.1, "ωB97M-V in C-PCM": 51.4}, {"member": "4 further water molecules", "note": "Associative.", "ωB97M-V": 51.6, "PBE0-D3(BJ)": 48.3, "r²SCAN-D4": 33.4, "LC-ωPBE-D3(BJ)": 57.9, "ωB97M-V in C-PCM": 59.3}, {"member": "6 further water molecules", "note": "Associative.", "ωB97M-V": 40.4, "PBE0-D3(BJ)": 39.8, "r²SCAN-D4": 30.1, "LC-ωPBE-D3(BJ)": 40.9, "ωB97M-V in C-PCM": 46.9}], "agreement": {"margin": 4.0, "all methods": {"on_each_member's_sign": {"agree": 6, "disagree": 0}, "on_each_pair's_order": {"agree": 12, "disagree": 1, "too_close_to_tell": 2}}, "PBE0-D3(BJ) against ωB97M-V": {"on_each_member's_sign": {"agree": 6, "disagree": 0}, "on_each_pair's_order": {"agree": 14, "disagree": 0, "too_close_to_tell": 1}, "mean_difference": -2.73, "mean_absolute_difference_as_percent_of_the_mean_size": 4.4, "mean_absolute_difference_in_changes_between_members_as_percent_of_their_mean_size": 9.2}, "r²SCAN-D4 against ωB97M-V": {"on_each_member's_sign": {"agree": 6, "disagree": 0}, "on_each_pair's_order": {"agree": 13, "disagree": 0, "too_close_to_tell": 2}, "mean_difference": -14.1, "mean_absolute_difference_as_percent_of_the_mean_size": 22.4, "mean_absolute_difference_in_changes_between_members_as_percent_of_their_mean_size": 15.0}, "LC-ωPBE-D3(BJ) against ωB97M-V": {"on_each_member's_sign": {"agree": 6, "disagree": 0}, "on_each_pair's_order": {"agree": 14, "disagree": 0, "too_close_to_tell": 1}, "mean_difference": 3.17, "mean_absolute_difference_as_percent_of_the_mean_size": 5.0, "mean_absolute_difference_in_changes_between_members_as_percent_of_their_mean_size": 8.7}, "ωB97M-V in C-PCM against ωB97M-V": {"on_each_member's_sign": {"agree": 6, "disagree": 0}, "on_each_pair's_order": {"agree": 13, "disagree": 0, "too_close_to_tell": 2}, "mean_difference": 3.35, "mean_absolute_difference_as_percent_of_the_mean_size": 7.4, "mean_absolute_difference_in_changes_between_members_as_percent_of_their_mean_size": 20.5}}}, {"quantity": "the path's highest free energy above the separate reactants at 25 °C, in kJ/mol", "methods_and_checks": ["Each cluster is a free molecule, whose name gives the bond that breaks after a dash, or as atoms 1 and 2 of its SMILES, and one step's rate isn't a film's etch rate. The functionals' values are def2-TZVPD single points by PySCF 2.15.1, in SMD water unless another continuum is named, on B3LYP-D4's structures, which a learned potential proposed, and with B3LYP-D4's vibrations. Any CCSD(T) is Psi4 1.11's DLPNO, with MP2's correction to the basis limit and ωB97M-V's solvation. The separate reactants are the cluster alone, and the etchant with its waters, each at 1 mol/L but for water, which is pure. Every method's barrier is along the path whose top is the lowest found by ωB97M-V, though it may start from a minimum beside that path, and every method's highest free energy is on that same path, which needn't be the lowest by the other methods. These calculations missed their check against measurements. ωB97M-V's barriers are 13 kJ/mol (17%) off on average for molecules in water, and order 49 of 53 clearly different pairs rightly, but its differences are about as far off as the measured ones are large. Against films' etch rates it's 27 kJ/mol (30%) off for Si, Ge and their compounds, and 44 (54%) too low for metals' oxides. It orders only 24 of 35 clear pairs of films rightly, and wrongly makes nitride faster than silica in dilute HF, and Ge slower than Si in H₂O₂."], "members": [{"member": "no further water molecules", "ωB97M-V": 104.6, "PBE0-D3(BJ)": 100.2, "r²SCAN-D4": 91.4, "LC-ωPBE-D3(BJ)": 108.0, "ωB97M-V in C-PCM": 102.4}, {"member": "1 further water molecule", "ωB97M-V": 71.4, "PBE0-D3(BJ)": 68.4, "r²SCAN-D4": 54.6, "LC-ωPBE-D3(BJ)": 73.5, "ωB97M-V in C-PCM": 69.8}, {"member": "2 further water molecules", "ωB97M-V": 59.5, "PBE0-D3(BJ)": 54.5, "r²SCAN-D4": 41.0, "LC-ωPBE-D3(BJ)": 63.3, "ωB97M-V in C-PCM": 67.0}, {"member": "3 further water molecules", "ωB97M-V": 49.2, "PBE0-D3(BJ)": 44.8, "r²SCAN-D4": 31.0, "LC-ωPBE-D3(BJ)": 52.1, "ωB97M-V in C-PCM": 51.4}, {"member": "4 further water molecules", "ωB97M-V": 51.6, "PBE0-D3(BJ)": 48.3, "r²SCAN-D4": 32.0, "LC-ωPBE-D3(BJ)": 57.9, "ωB97M-V in C-PCM": 59.3}, {"member": "6 further water molecules", "ωB97M-V": 40.4, "PBE0-D3(BJ)": 32.6, "r²SCAN-D4": 20.2, "LC-ωPBE-D3(BJ)": 40.9, "ωB97M-V in C-PCM": 46.9}], "agreement": {"margin": 4.0, "all methods": {"on_each_member's_sign": {"agree": 6, "disagree": 0}, "on_each_pair's_order": {"agree": 13, "disagree": 0, "too_close_to_tell": 2}}, "PBE0-D3(BJ) against ωB97M-V": {"on_each_member's_sign": {"agree": 6, "disagree": 0}, "on_each_pair's_order": {"agree": 14, "disagree": 0, "too_close_to_tell": 1}, "mean_difference": -4.65, "mean_absolute_difference_as_percent_of_the_mean_size": 7.4, "mean_absolute_difference_in_changes_between_members_as_percent_of_their_mean_size": 7.4}, "r²SCAN-D4 against ωB97M-V": {"on_each_member's_sign": {"agree": 6, "disagree": 0}, "on_each_pair's_order": {"agree": 14, "disagree": 0, "too_close_to_tell": 1}, "mean_difference": -17.8, "mean_absolute_difference_as_percent_of_the_mean_size": 28.3, "mean_absolute_difference_in_changes_between_members_as_percent_of_their_mean_size": 11.0}, "LC-ωPBE-D3(BJ) against ωB97M-V": {"on_each_member's_sign": {"agree": 6, "disagree": 0}, "on_each_pair's_order": {"agree": 14, "disagree": 0, "too_close_to_tell": 1}, "mean_difference": 3.17, "mean_absolute_difference_as_percent_of_the_mean_size": 5.0, "mean_absolute_difference_in_changes_between_members_as_percent_of_their_mean_size": 8.7}, "ωB97M-V in C-PCM against ωB97M-V": {"on_each_member's_sign": {"agree": 6, "disagree": 0}, "on_each_pair's_order": {"agree": 13, "disagree": 0, "too_close_to_tell": 2}, "mean_difference": 3.35, "mean_absolute_difference_as_percent_of_the_mean_size": 7.4, "mean_absolute_difference_in_changes_between_members_as_percent_of_their_mean_size": 20.5}}}]}